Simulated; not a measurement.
{"series": "Selective deposition: Ru(PhEt)(Et-chd) [(1-ethyl-1,4-cyclohexadiene)(ethylbenzene)ruthenium] on a layer of aniline on each surface", "what_changes": "the surface", "about": "These values are gathered from the members' own records, and the series may have further members that aren't given here. A pair of members is compared in the methods that have both. The methods disagree on it if two put it in opposite orders, each by more than any stated margin, and it's otherwise too close to tell if one is within that margin. Signs are counted likewise. A percentage is null where the mean size is within the margin. Agreement between methods doesn't show that they're right.", "quantities": [{"quantity": "the whole precursor's adsorption energy on the full layer, in eV", "methods_and_checks": ["Plane-wave PAW DFT on slabs in the DFT code. Learned potentials proposed the structures, r²SCAN+rVV10 converged them, and any other method is a single point on those. Energies have no zero-point terms. Each member has the fastest of its searched reactions, by transition-state theory at 250 °C and 10 Pa, so the sort can change along the series. A product can fall back until its by-product leaves, or until a further step uses it up, which is assumed to take a second. An H atom that splits off an arriving molecule on a metal is assumed not to return. The layer is one packing in a small periodic cell, on an ideal slab, and a missing molecule repeats in every cell. A real layer has a range of gaps, and boundaries and dirt, and can spread aside to make room. A co-reactant can also change it, as by hydrolysing a silane's remaining ligands. So these numbers don't say whether a real film grows. No barrier in a layer has been checked against a measurement. Forty cases on layers were searched again, from another seed and with twice the effort. In r²SCAN+rVV10, 76 bound states moved by 0.06 eV on average (5% of the binding), and three were lower by 0.2 to 0.9 eV. 126 reactions' tops moved by 0.15 eV (13% of their mean distance from the gas's level): 12 were lower by 0.2 to 1.3 eV, and 14 higher by 0.2 to 1.0. So the fastest rate at 250 °C moved over a hundredfold on 17 of 75 faces. Both searches share their potentials and their rules for sites, and can miss the same path. These are calculated steps on ideal slabs, and no forecast of whether or where a film grows, even where the methods agree. A rule that we built on such steps called 22 of 50 published cases of selective deposition rightly (44%), where always saying “no selectivity” gets 25."], "members": [{"member": "bare Ru(0001)", "r²SCAN+rVV10": -1.15, "rev-vdW-DF2": -0.94, "optB88-vdW": -1.25}]}, {"quantity": "the energy of the fastest reaction's top on the full layer, from the reactants, in eV"}, {"quantity": "the whole precursor's adsorption energy on the layer with one molecule missing, in eV", "methods_and_checks": ["Plane-wave PAW DFT on slabs in the DFT code. Learned potentials proposed the structures, r²SCAN+rVV10 converged them, and any other method is a single point on those. Energies have no zero-point terms. Each member has the fastest of its searched reactions, by transition-state theory at 250 °C and 10 Pa, so the sort can change along the series. A product can fall back until its by-product leaves, or until a further step uses it up, which is assumed to take a second. An H atom that splits off an arriving molecule on a metal is assumed not to return. The layer is one packing in a small periodic cell, on an ideal slab, and a missing molecule repeats in every cell. A real layer has a range of gaps, and boundaries and dirt, and can spread aside to make room. A co-reactant can also change it, as by hydrolysing a silane's remaining ligands. So these numbers don't say whether a real film grows. No barrier in a layer has been checked against a measurement. Forty cases on layers were searched again, from another seed and with twice the effort. In r²SCAN+rVV10, 76 bound states moved by 0.06 eV on average (5% of the binding), and three were lower by 0.2 to 0.9 eV. 126 reactions' tops moved by 0.15 eV (13% of their mean distance from the gas's level): 12 were lower by 0.2 to 1.3 eV, and 14 higher by 0.2 to 1.0. So the fastest rate at 250 °C moved over a hundredfold on 17 of 75 faces. Both searches share their potentials and their rules for sites, and can miss the same path. These are calculated steps on ideal slabs, and no forecast of whether or where a film grows, even where the methods agree. A rule that we built on such steps called 22 of 50 published cases of selective deposition rightly (44%), where always saying “no selectivity” gets 25."], "members": [{"member": "bare Ru(0001)", "r²SCAN+rVV10": -3.04, "rev-vdW-DF2": -2.49, "optB88-vdW": -2.6}]}, {"quantity": "the energy of the fastest reaction's top on the layer with one molecule missing, from the reactants, in eV"}]}